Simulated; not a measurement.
{"series": "The 180° wall on (11-20), the armchair inversion boundary, in crystals of the wurtzite family on their own lattices", "what_changes": "the crystal", "about": "These values are gathered from the members' own records, and the series may have further members that aren't given here. A pair of members is compared in the methods that have both. The methods disagree on it if two put it in opposite orders, each by more than any stated margin, and it's otherwise too close to tell if one is within that margin. Signs are counted likewise. A percentage is null where the mean size is within the margin. Agreement between methods doesn't show that they're right.", "quantities": [{"quantity": "the wall's energy, in mJ/m²", "methods_and_checks": ["Plane-wave PAW DFT at 0 K in the DFT code. r²SCAN+rVV10, r²SCAN and PBEsol each have their own structures, and the LDA and HSE06 are single points on the first's, scaled to their own lattices. No directly measured wall energy was found to check these against."], "members": [{"member": "AgI", "note": "The values are those of the plain join, though the search found a lower structure in at least one functional.", "r²SCAN+rVV10": 13.4, "r²SCAN": 26.4, "PBEsol": 28.1, "LDA": 22.6, "HSE06": 65.8}, {"member": "AlN", "r²SCAN+rVV10": 299.0, "r²SCAN": 284.7, "PBEsol": 294.1, "LDA": 309.7, "HSE06": 289.5}, {"member": "AlP", "r²SCAN+rVV10": 250.6, "r²SCAN": 237.2, "PBEsol": 231.7, "LDA": 244.9, "HSE06": 236.8}, {"member": "BN", "r²SCAN+rVV10": 953.3, "r²SCAN": 926.0, "PBEsol": 941.9, "LDA": 997.4, "HSE06": 944.4}, {"member": "BeO", "r²SCAN+rVV10": 262.6, "r²SCAN": 245.8, "PBEsol": 255.3, "LDA": 285.8, "HSE06": 237.0}, {"member": "CdS", "r²SCAN+rVV10": 138.6, "r²SCAN": 121.3, "PBEsol": 120.7, "LDA": 143.3, "HSE06": 109.9}, {"member": "CdSe", "r²SCAN+rVV10": 125.9, "r²SCAN": 109.7, "PBEsol": 108.4, "LDA": 129.0, "HSE06": 102.2}, {"member": "CuBr", "note": "The values are those of the plain join, though the search found a lower structure in at least one functional.", "r²SCAN+rVV10": 10.7, "r²SCAN": 15.3, "PBEsol": 9.0, "LDA": 16.9, "HSE06": 73.6}, {"member": "CuI", "note": "The values are those of the plain join, though the search found a lower structure in at least one functional.", "r²SCAN+rVV10": 26.9, "r²SCAN": 33.8, "PBEsol": 31.2, "LDA": 36.6, "HSE06": 77.4}, {"member": "GaN", "r²SCAN+rVV10": 398.5, "r²SCAN": 374.6, "PBEsol": 371.5, "LDA": 405.1, "HSE06": 362.2}, {"member": "GaP", "r²SCAN+rVV10": 314.6, "r²SCAN": 293.7, "PBEsol": 279.1, "LDA": 302.8, "HSE06": 280.8}, {"member": "InN", "note": "In r²SCAN+rVV10 the filled and empty levels of one structure lie only 0.07 eV apart, so its charges may not be where they are named. In LDA the filled and empty levels of one structure lie only 0.00 eV apart, so its charges may not be where they are named. In r²SCAN the filled and empty levels of one structure lie only 0.08 eV apart, so its charges may not be where they are named. In PBEsol the filled and empty levels of one structure lie only 0.00 eV apart, so its charges may not be where they are named.", "r²SCAN+rVV10": 262.3, "r²SCAN": 241.3, "PBEsol": 239.0, "LDA": 262.1, "HSE06": 233.9}, {"member": "LiI", "r²SCAN+rVV10": 32.7, "r²SCAN": 27.1, "PBEsol": 26.8, "LDA": 34.4, "HSE06": 24.8}, {"member": "MgS", "r²SCAN+rVV10": 106.3, "r²SCAN": 97.1, "PBEsol": 94.4, "LDA": 105.2, "HSE06": 89.7}, {"member": "MgSe", "r²SCAN+rVV10": 97.4, "r²SCAN": 88.2, "PBEsol": 85.8, "LDA": 95.9, "HSE06": 82.0}, {"member": "MgTe", "r²SCAN+rVV10": 86.1, "r²SCAN": 77.3, "PBEsol": 75.9, "LDA": 84.7, "HSE06": 74.5}, {"member": "SiC", "r²SCAN+rVV10": 548.7, "r²SCAN": 529.8, "PBEsol": 544.7, "LDA": 564.8, "HSE06": 553.7}, {"member": "ZnO", "r²SCAN+rVV10": 212.7, "r²SCAN": 192.5, "PBEsol": 185.8, "LDA": 215.7, "HSE06": 167.9}, {"member": "ZnS", "r²SCAN+rVV10": 200.7, "r²SCAN": 181.8, "PBEsol": 182.9, "LDA": 209.7, "HSE06": 162.1}, {"member": "ZnSe", "r²SCAN+rVV10": 177.2, "r²SCAN": 159.3, "PBEsol": 159.0, "LDA": 182.1, "HSE06": 145.4}], "agreement": {"margin": 2.0, "all methods": {"on_each_member's_sign": {"agree": 20, "disagree": 0}, "on_each_pair's_order": {"agree": 180, "disagree": 7, "too_close_to_tell": 3}}, "r²SCAN against r²SCAN+rVV10": {"on_each_member's_sign": {"agree": 20, "disagree": 0}, "on_each_pair's_order": {"agree": 187, "disagree": 1, "too_close_to_tell": 2}, "mean_difference": -12.8, "mean_absolute_difference_as_percent_of_the_mean_size": 6.7, "mean_absolute_difference_in_changes_between_members_as_percent_of_their_mean_size": 5.2}, "PBEsol against r²SCAN+rVV10": {"on_each_member's_sign": {"agree": 20, "disagree": 0}, "on_each_pair's_order": {"agree": 186, "disagree": 2, "too_close_to_tell": 2}, "mean_difference": -12.6, "mean_absolute_difference_as_percent_of_the_mean_size": 6.4, "mean_absolute_difference_in_changes_between_members_as_percent_of_their_mean_size": 6.0}, "LDA against r²SCAN+rVV10": {"on_each_member's_sign": {"agree": 20, "disagree": 0}, "on_each_pair's_order": {"agree": 187, "disagree": 2, "too_close_to_tell": 1}, "mean_difference": 6.52, "mean_absolute_difference_as_percent_of_the_mean_size": 3.8, "mean_absolute_difference_in_changes_between_members_as_percent_of_their_mean_size": 5.4}, "HSE06 against r²SCAN+rVV10": {"on_each_member's_sign": {"agree": 20, "disagree": 0}, "on_each_pair's_order": {"agree": 180, "disagree": 7, "too_close_to_tell": 3}, "mean_difference": -10.2, "mean_absolute_difference_as_percent_of_the_mean_size": 12.1, "mean_absolute_difference_in_changes_between_members_as_percent_of_their_mean_size": 14.4}}}, {"quantity": "the barrier to one step of the whole wall, in mJ/m²", "methods_and_checks": ["Plane-wave PAW DFT at 0 K in the DFT code. r²SCAN+rVV10, r²SCAN and PBEsol each have their own structures, and the LDA and HSE06 are single points on the first's, scaled to their own lattices. These barriers are for a periodic cell, and none has been checked against a measurement. In AlN eight defects' effects on one changed by 100% of their mean size, on average, in a cell of twice the area."], "members": [{"member": "AgI", "note": "The values are those of the plain join, though the search found a lower structure in at least one functional. A barrier is its band's top over that join, and the images can step over a well. ", "r²SCAN+rVV10": 37.5, "r²SCAN": 33.4, "PBEsol": 45.1, "LDA": 57.8, "HSE06": 27.9}, {"member": "AlN", "r²SCAN+rVV10": 305.3, "r²SCAN": 305.6, "PBEsol": 278.5, "LDA": 293.7, "HSE06": 301.6}, {"member": "AlP", "r²SCAN+rVV10": 250.5, "r²SCAN": 251.9, "PBEsol": 229.8, "LDA": 236.9, "HSE06": 250.9}, {"member": "BN", "r²SCAN+rVV10": 966.4, "r²SCAN": 965.2, "PBEsol": 947.4, "LDA": 992.3, "HSE06": 1012.5}, {"member": "BeO", "r²SCAN+rVV10": 297.9, "r²SCAN": 295.1, "PBEsol": 281.6, "LDA": 307.1, "HSE06": 296.6}, {"member": "CdS", "r²SCAN+rVV10": 95.7, "r²SCAN": 94.1, "PBEsol": 101.9, "LDA": 111.5, "HSE06": 95.3}, {"member": "CdSe", "r²SCAN+rVV10": 93.1, "r²SCAN": 91.5, "PBEsol": 99.1, "LDA": 107.9, "HSE06": 92.8}, {"member": "CuBr", "note": "The values are those of the plain join, though the search found a lower structure in at least one functional. A barrier is its band's top over that join, and the images can step over a well. ", "r²SCAN+rVV10": 48.0, "r²SCAN": 50.4, "PBEsol": 56.4, "LDA": 70.4, "HSE06": 56.1}, {"member": "CuI", "note": "The values are those of the plain join, though the search found a lower structure in at least one functional. In r²SCAN+rVV10: The band passes a form that lies at least 26 meV below both its ends (9% of its height), which the values leave out. In PBEsol: The band passes a form that lies at least 32 meV below both its ends (10% of its height), which the values leave out. A barrier is its band's top over that join, and the images can step over a well. ", "r²SCAN+rVV10": 82.0, "r²SCAN": 71.1, "PBEsol": 88.7, "LDA": 105.4, "HSE06": 44.2}, {"member": "GaN", "r²SCAN+rVV10": 317.5, "r²SCAN": 315.4, "PBEsol": 304.1, "LDA": 323.9, "HSE06": 316.7}, {"member": "GaP", "r²SCAN+rVV10": 297.6, "r²SCAN": 297.7, "PBEsol": 283.5, "LDA": 297.0, "HSE06": 296.8}, {"member": "InN", "note": "In r²SCAN+rVV10 the filled and empty levels of one structure lie only 0.07 eV apart, so its charges may not be where they are named. In LDA the filled and empty levels of one structure lie only 0.00 eV apart, so its charges may not be where they are named. In r²SCAN the filled and empty levels of one structure lie only 0.08 eV apart, so its charges may not be where they are named. In PBEsol the filled and empty levels of one structure lie only 0.00 eV apart, so its charges may not be where they are named.", "r²SCAN+rVV10": 204.9, "r²SCAN": 203.7, "PBEsol": 201.7, "LDA": 214.9, "HSE06": 210.0}, {"member": "LiI", "r²SCAN+rVV10": 31.9, "r²SCAN": 29.5, "PBEsol": 29.9, "LDA": 35.0, "HSE06": 27.8}, {"member": "MgS", "r²SCAN+rVV10": 104.2, "r²SCAN": 104.1, "PBEsol": 94.4, "LDA": 100.0, "HSE06": 101.8}, {"member": "MgSe", "r²SCAN+rVV10": 96.7, "r²SCAN": 96.2, "PBEsol": 87.4, "LDA": 93.2, "HSE06": 93.7}, {"member": "MgTe", "r²SCAN+rVV10": 85.8, "r²SCAN": 85.3, "PBEsol": 78.9, "LDA": 83.7, "HSE06": 83.1}, {"member": "SiC", "r²SCAN+rVV10": 586.2, "r²SCAN": 587.3, "PBEsol": 543.9, "LDA": 561.3, "HSE06": 596.0}, {"member": "ZnO", "r²SCAN+rVV10": 134.1, "r²SCAN": 132.5, "PBEsol": 131.2, "LDA": 145.8, "HSE06": 131.8}, {"member": "ZnS", "r²SCAN+rVV10": 134.1, "r²SCAN": 132.0, "PBEsol": 138.5, "LDA": 150.2, "HSE06": 128.2}, {"member": "ZnSe", "r²SCAN+rVV10": 125.2, "r²SCAN": 123.8, "PBEsol": 129.1, "LDA": 139.3, "HSE06": 120.3}], "agreement": {"margin": 2.0, "all methods": {"on_each_member's_sign": {"agree": 20, "disagree": 0}, "on_each_pair's_order": {"agree": 177, "disagree": 12, "too_close_to_tell": 1}}, "r²SCAN against r²SCAN+rVV10": {"on_each_member's_sign": {"agree": 20, "disagree": 0}, "on_each_pair's_order": {"agree": 187, "disagree": 0, "too_close_to_tell": 3}, "mean_difference": -1.44, "mean_absolute_difference_as_percent_of_the_mean_size": 0.9, "mean_absolute_difference_in_changes_between_members_as_percent_of_their_mean_size": 1.2}, "PBEsol against r²SCAN+rVV10": {"on_each_member's_sign": {"agree": 20, "disagree": 0}, "on_each_pair's_order": {"agree": 180, "disagree": 6, "too_close_to_tell": 4}, "mean_difference": -7.18, "mean_absolute_difference_as_percent_of_the_mean_size": 5.4, "mean_absolute_difference_in_changes_between_members_as_percent_of_their_mean_size": 7.2}, "LDA against r²SCAN+rVV10": {"on_each_member's_sign": {"agree": 20, "disagree": 0}, "on_each_pair's_order": {"agree": 179, "disagree": 8, "too_close_to_tell": 3}, "mean_difference": 6.63, "mean_absolute_difference_as_percent_of_the_mean_size": 5.9, "mean_absolute_difference_in_changes_between_members_as_percent_of_their_mean_size": 7.5}, "HSE06 against r²SCAN+rVV10": {"on_each_member's_sign": {"agree": 20, "disagree": 0}, "on_each_pair's_order": {"agree": 184, "disagree": 1, "too_close_to_tell": 5}, "mean_difference": -0.525, "mean_absolute_difference_as_percent_of_the_mean_size": 3.5, "mean_absolute_difference_in_changes_between_members_as_percent_of_their_mean_size": 6.0}}}]}